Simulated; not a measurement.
{"formula": "Tm2H4S", "space_group": "R-3m", "property": "Bader charges", "method": {"name": "r²SCAN, with Bader's analysis of the density", "program": "our DFT code", "known_error": "In our tests on ten compounds of lanthanides with 4f in the core, our DFT code's charge on the lanthanide was 0.03 to 0.08 e higher than VASP's, and no other element's differed by more."}, "notes": ["A Bader charge is not an oxidation state: in a salt it's usually smaller, and in an alloy it also counts how the atoms share the space.", "Our own script averages the atoms' charges, and gives any maximum of the density on a bond between two like atoms of a non-metal or metalloid to those atoms.", "The remaining notes are on the crystal's structure and ground state.", "Tm is calculated as trivalent, with its 4f electrons held in the core, so their moment and levels are left out. Its PAW file is pslibrary's, regenerated with an added f projector that was set by agreement with VASP.", "Tm's empty 4f level may really lie below the conduction band, and narrow the gap.", "The gap in r²SCAN is typically 20 to 30% too narrow, by our tests."], "structure": {"cell": {"a": 3.634, "c": 20.477}, "sites": [["Tm", "6c", 0, 0, 0.2433], ["H", "6c", 0, 0, 0.1378], ["H", "6c", 0, 0, 0.4329], ["S", "3a", 0, 0, 0]], "relaxed_in": "r²SCAN", "starting_structure": "a guess, made by putting other elements into another crystal's structure, and relaxing or resizing it with learned potentials"}, "values": {"mean_charges_e": {"Tm": 1.92, "H": -0.63, "S": -1.32}, "mean_basin_volumes_Å3": {"Tm": 13.3, "H": 7.1, "S": 23.0}}, "ground_state": {"method": "r²SCAN", "program": "our DFT code", "energy_above_hull_meV_per_atom": 0, "magnetic_order_without_4f_moments": "none"}, "run_times": {"this_property": ["Our DFT code, r²SCAN single point with Bader charges (7 atoms, 500 k-points): 7 s on 4 vCPUs (Intel Xeon)."]}}